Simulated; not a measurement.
{"series": "Single impacts of Ar on Si(100)-(2×1), with one F on each dimer atom, along the normal, aimed at point 2 of an evenly scattered sequence", "what_changes": "the impact's energy", "about": "These values are gathered from the members' own records, and the series may have further members that aren't given here. A pair of members is compared in the methods that have both. The methods disagree on it if two put it in opposite orders, each by more than any stated margin, and it's otherwise too close to tell if one is within that margin. Signs are counted likewise. A percentage is null where the mean size is within the margin. Agreement between methods doesn't show that they're right.", "quantities": [{"quantity": "the share of its energy that the projectile takes away, in %", "methods_and_checks": ["Each value is from one trajectory of a neutral atom into a slab at rest, by Born–Oppenheimer dynamics in VASP in the functional that is named. It hasn't been checked against measurements. The periodic cells are small, which can change what leaves and the damage. Such cells were tested against much larger ones with Ar, on a learned potential. Where either cell lost an atom off its top, both lost as many in about 70%. The counts of broken bonds differed by 28% of their mean. Bonds are judged by distance."], "members": [{"member": "25 eV", "note": "In r²SCAN: The Ar is reflected, and keeps 1.74 eV (7.0% of its energy). Nothing else leaves within 416 fs. Once relaxed, atoms of the slab that have moved by over 1 Å: 1 F (it began 1.5 Å above the host's top). The furthest move is 4.63 Å. Bonds between its remaining atoms that are broken: 1 Si–F and 1 Si–Si. New ones: 1 Si–F (1.61 Å).", "r²SCAN": 7.0}, {"member": "50 eV", "note": "In r²SCAN: The Ar is reflected, and keeps 3.10 eV (6.2% of its energy). Nothing else leaves within 546 fs. Once relaxed, atoms of the slab that have moved by over 1 Å: 5 Si and 2 F (the deepest began 1.2 Å beneath the host's top). The furthest move is 7.00 Å. Bonds between its remaining atoms that are broken: 7 Si–Si and 2 Si–F. New ones: 10 Si–Si and 3 Si–F (1.61 to 2.64 Å). Its own record lists a doubt.", "r²SCAN": 6.2}]}, {"quantity": "the projectile's greatest depth beneath the host's highest atom, in Å", "methods_and_checks": ["Each value is from one trajectory of a neutral atom into a slab at rest, by Born–Oppenheimer dynamics in VASP in the functional that is named. It hasn't been checked against measurements."], "members": [{"member": "25 eV", "r²SCAN": 0.09}, {"member": "50 eV", "note": "Its own record lists a doubt.", "r²SCAN": 1.83}]}, {"quantity": "the greatest kinetic energy of any of the slab's atoms, in eV", "methods_and_checks": ["Each value is from one trajectory of a neutral atom into a slab at rest, by Born–Oppenheimer dynamics in VASP in the functional that is named. It hasn't been checked against measurements."], "members": [{"member": "25 eV", "r²SCAN": 5.97}, {"member": "50 eV", "note": "Its own record lists a doubt.", "r²SCAN": 12.17}]}, {"quantity": "the potential energy at the step with the greatest force on the projectile, in eV", "methods_and_checks": ["Single points in VASP on structures from one r²SCAN trajectory for each member, counted from the slab at rest and the projectile far away. All the methods share those structures, and what an impact leaves is partly chance, so their agreement doesn't make a jump between members a trend. No such energy has been checked against a measurement."], "members": [{"member": "25 eV", "r²SCAN": 4.51, "r²SCAN+rVV10": 4.4, "PBEsol": 4.24, "RPBE": 4.91}, {"member": "50 eV", "note": "Its own record lists a doubt.", "r²SCAN": 19.64, "r²SCAN+rVV10": 19.45, "PBEsol": 18.3, "RPBE": 19.91}], "agreement": {"margin": 0.2, "all methods": {"on_each_member's_sign": {"agree": 2, "disagree": 0}, "on_each_pair's_order": {"agree": 1, "disagree": 0}}, "r²SCAN+rVV10 against r²SCAN": {"on_each_member's_sign": {"agree": 2, "disagree": 0}, "on_each_pair's_order": {"agree": 1, "disagree": 0}, "mean_difference": -0.15, "mean_absolute_difference_as_percent_of_the_mean_size": 1.2, "mean_absolute_difference_in_changes_between_members_as_percent_of_their_mean_size": 0.5}, "PBEsol against r²SCAN": {"on_each_member's_sign": {"agree": 2, "disagree": 0}, "on_each_pair's_order": {"agree": 1, "disagree": 0}, "mean_difference": -0.805, "mean_absolute_difference_as_percent_of_the_mean_size": 6.7, "mean_absolute_difference_in_changes_between_members_as_percent_of_their_mean_size": 7.1}, "RPBE against r²SCAN": {"on_each_member's_sign": {"agree": 2, "disagree": 0}, "on_each_pair's_order": {"agree": 1, "disagree": 0}, "mean_difference": 0.335, "mean_absolute_difference_as_percent_of_the_mean_size": 2.8, "mean_absolute_difference_in_changes_between_members_as_percent_of_their_mean_size": 0.9}}}, {"quantity": "the lasting energy of the relaxed slab and of all that left it, in eV", "methods_and_checks": ["Single points in VASP on structures from one r²SCAN trajectory for each member, counted from the slab at rest and the projectile far away. All the methods share those structures, and what an impact leaves is partly chance, so their agreement doesn't make a jump between members a trend. No such energy has been checked against a measurement. The periodic cells are small, which can change what leaves and the damage. Such cells were tested against much larger ones with Ar, on a learned potential. Where either cell lost an atom off its top, both lost as many in about 70%. The counts of broken bonds differed by 28% of their mean. Bonds are judged by distance."], "members": [{"member": "25 eV", "note": "One k-point couples the damage to its periodic images, so each method's value includes +0.02 eV, by which a shifted 2×2 mesh changes r²SCAN's on the same structures.", "r²SCAN": 1.8, "r²SCAN+rVV10": 1.75, "PBEsol": 1.94, "RPBE": 1.97}, {"member": "50 eV", "note": "One k-point couples the damage to its periodic images, so each method's value includes +0.77 eV, by which a shifted 2×2 mesh changes r²SCAN's on the same structures. Its own record lists a doubt.", "r²SCAN": 10.26, "r²SCAN+rVV10": 10.13, "PBEsol": 8.66, "RPBE": 9.53}], "agreement": {"margin": 0.3, "all methods": {"on_each_member's_sign": {"agree": 2, "disagree": 0}, "on_each_pair's_order": {"agree": 1, "disagree": 0}}, "r²SCAN+rVV10 against r²SCAN": {"on_each_member's_sign": {"agree": 2, "disagree": 0}, "on_each_pair's_order": {"agree": 1, "disagree": 0}, "mean_difference": -0.09, "mean_absolute_difference_as_percent_of_the_mean_size": 1.5, "mean_absolute_difference_in_changes_between_members_as_percent_of_their_mean_size": 0.9}, "PBEsol against r²SCAN": {"on_each_member's_sign": {"agree": 2, "disagree": 0}, "on_each_pair's_order": {"agree": 1, "disagree": 0}, "mean_difference": -0.73, "mean_absolute_difference_as_percent_of_the_mean_size": 14.4, "mean_absolute_difference_in_changes_between_members_as_percent_of_their_mean_size": 20.6}, "RPBE against r²SCAN": {"on_each_member's_sign": {"agree": 2, "disagree": 0}, "on_each_pair's_order": {"agree": 1, "disagree": 0}, "mean_difference": -0.28, "mean_absolute_difference_as_percent_of_the_mean_size": 7.5, "mean_absolute_difference_in_changes_between_members_as_percent_of_their_mean_size": 10.6}}}]}